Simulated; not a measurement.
{"reaction": "RhCl3 + CH3SH → Rh(CH3S)Cl2 + HCl", "what": "Protolysis in the gas: the CH3S of CH3SH takes the place of Cl on Rh, and that leaves with its H.", "about": "One reaction of two uncharged molecules in the gas. The first is a precursor for atomic layer or chemical vapour deposition, a fragment of one or the product of its earlier exchanges, and the other a co-reactant, etchant, by-product or radical that it may meet. Such reactions run where doses overlap, and are only analogues of those on a surface. The reaction was listed by rule, so the same pair may react faster in another way, and its molecules may never have been made. Each is taken as a monomer, though some, such as BH3 and many of Al's, dimerise. Formulas show which atoms are joined, and no multiple bonds.", "method": {"program": "PySCF 2.15.1, in Gaussian basis sets with density fitting. Elements beyond Kr have scalar-relativistic core potentials, and lighter ones no relativity.", "search": "The learned potential OrbMol-v2 searched each molecule's shapes, conformers and spins. It sought the path from random guesses with the bonds half made, and by drawing the free molecules together, and followed each saddle down on both sides. Isomers of one complex are taken to interconvert freely.", "structures": "The lowest few forms of each molecule and the lowest path's saddles were relaxed in ωB97X-D3(BJ), in def2-TZVP with def2-SVP on C and H. So were that path's intermediates, and the reactants' complex and the deepest one where the potential binds them by over 34 kJ/mol, in one whole spin. That functional also gave the harmonic vibrations (by finite differences), the dipoles, the Mayer bond orders and the Hirshfeld charges, whose free atoms are spherical, spin-restricted Hartree–Fock ones.", "energies": "Single points on those structures in def2-TZVPD, with no counterpoise correction. ωB97M-V is the main method, and each molecule has the spin that is lowest in it. Open shells are unrestricted, and so is a singlet saddle, pair's complex or molecule with a partly filled d shell, where ωB97X-D3(BJ) finds that lower. Those states were tested for stability only in that functional, from which the others start. The d⁰ molecules of Cr, Ru and Os were tested too, unless a doubt says otherwise, but are taken as open shells only where all four functionals prefer that by 8 kJ/mol or more, since exact exchange favours it. Other singlet molecules are restricted and untested. r²SCAN has no exact exchange, and usually puts barriers too low. Spin–orbit coupling is left out, but for the levels of free O, OH and halogen atoms, which are from separate first-order PBE0 runs in our DFT code.", "CCSD(T)": "On restricted Hartree–Fock orbitals with a frozen core, in def2-TZVPP, plus MP2's change on going to def2-QZVPP. It isn't extrapolated to a complete basis. Transition metals' outer s and p shells, and the d shells of Ga to Br and In to I, are correlated in these valence bases with no counterpoise correction, which overbinds their saddles and complexes (by up to 26 kJ/mol, or 39%, in a few tests in MP2).", "thermal_terms": "Ideal gases at 1 bar, of rigid rotors with unscaled harmonic vibrations, each in one conformer. The entropy of modes under about 100 cm⁻¹ is damped by Grimme's formula. All the methods share these terms.", "rates": "Transition-state theory from the free reactants over each saddle, with Eckart's tunnelling. That is in series with their meeting, as hard spheres 5 Å across, and with the products' parting, by detailed balance with such a meeting (or for a single product, with its falling apart at kT/h). They're forward rates, in the limit of high pressure, with any complex in a steady state. An error of 10 kJ/mol changes one eightfold at 300 °C. The shared entropies' error can be tenfold too, and isn't in the spread."}, "known_errors": ["Against measurements on small molecules, ωB97M-V missed three of our five marks. Its reaction enthalpies are off by 7 kJ/mol on average (8%) in 27 cases with no transition metal, which passed, and by 20 (24%) in 14 with one, which missed. Its 16 rates of abstraction are off threefold on average, which passed. Its 12 other rates are off twentyfold, and their changes between like cases by 106%, which missed. The worst are its only two of transition metals: Ti(NMe2)4 with NH3 is ten million times too slow, for no known reason, and Fe(CO)4 with H2, which changes spin, 20,000 times too fast. Its 20 activation energies are off by 7 kJ/mol (42%), which missed. In that order CCSD(T), which lacks that Ti case, is off by 6%, 16%, elevenfold, eightfold and 21%. Four more cases have no calculated rate. Nearly all the rates are of silanes and germanes, and none is of Mo, W, Ru, Rh or Ir, nor of an exchange between centres, a silylation, an addition to an oxo or a transfer of O.", "In 47 random cases with a rate, most of them small, a separate search from other random starts gave one over ten times higher in 1 (2%), by 300,000 times, and over ten times lower in 2.", "DFT refines only the potential's lowest saddle for a stage, unless that fails. "], "molecules": {"RhCl3": {"spin": "singlet", "other_spins_over_it_kJ_mol": {"triplet": {"ωB97M-V": 8.6, "PW6B95-D3(BJ)": -3.1, "PBE0-D3(BJ)": -10.5, "r²SCAN-D4": -22.6}, "quintet": {"ωB97M-V": 30.4, "PW6B95-D3(BJ)": 22.2, "PBE0-D3(BJ)": 11.1, "r²SCAN-D4": -10.9}}, "reacting_bonds": ["Rh–Cl 2.16 Å, order 1.09"], "charges_e": ["Rh +0.47"], "dipole_D": 2.44, "symmetry_number": 3}, "CH3SH": {"spin": "singlet", "reacting_bonds": ["H–S 1.34 Å, order 0.98"], "dipole_D": 1.59, "symmetry_number": 1}, "Rh(CH3S)Cl2": {"spin": "triplet", "other_spins_over_it_kJ_mol": {"singlet, as one determinant that mixes spins (⟨S²⟩ is 1.01 in ωB97M-V), so the pure spin's gap can be twice this": {"ωB97M-V": 18.6, "PW6B95-D3(BJ)": 17.0, "PBE0-D3(BJ)": 17.3, "r²SCAN-D4": 17.8}}, "reacting_bonds": ["Rh–S 2.12 Å, order 1.41"], "charges_e": ["Rh +0.38"], "dipole_D": 3.13, "symmetry_number": 1}, "HCl": {"spin": "singlet", "reacting_bonds": ["H–Cl 1.28 Å, order 0.99"], "dipole_D": 1.26, "symmetry_number": 1}}, "reaction_enthalpy_at_298_K_kJ_mol": {"ωB97M-V": -74.9, "PW6B95-D3(BJ)": -83.1, "PBE0-D3(BJ)": -92.5, "r²SCAN-D4": -99.7, "CCSD(T)": -80.9, "range": "24.8 kJ/mol, 29% of their mean size", "signs": "agree"}, "of_which_zero_point_kJ_mol": -4.1, "reaction_entropy_at_298_K_J_mol_K": -0.8, "ωB97M-V_reaction_free_energy_at_1_bar_kJ_mol": {"100 °C": -74.4, "200 °C": -74.2, "300 °C": -74.1, "400 °C": -74.1}, "paths": [{"whole_spin": "singlet", "tries": 64, "path": "The lowest found. A lower one may exist.", "stages": [{"no_barrier": "On the potential the free products can fall together into the reactants' complex with no barrier. ωB97X-D3(BJ) single points at 20 places on that approach, from +22 to -93 kJ/mol over those molecules in their lowest spins, show none over 4 kJ/mol, though one between two of them wouldn't show, and that functional and basis tend to bind more than ωB97M-V does."}], "lowest_complexes_found": [{"what": "the reactants' complex", "enthalpy_over_the_free_reactants_at_298_K_kJ_mol": {"ωB97M-V": -146.6, "PW6B95-D3(BJ)": -143.6, "PBE0-D3(BJ)": -153.0, "r²SCAN-D4": -153.7, "range": "10.1 kJ/mol, 7% of their mean size", "signs": "agree"}, "entropy_at_298_K_J_mol_K": -166.0, "parting": ["Rh–Cl 2.28 Å, order 0.89", "H–S 1.35 Å, order 0.93"], "forming": ["Rh–S 2.18 Å, order 0.97", "H–Cl 2.92 Å, order 0.00"], "charge_on_the_first_reactants_atoms_e": -0.41}]}, {"whole_spin": "triplet", "tries": 192, "path": "The lowest found. A lower one may exist.", "stages": [{"saddle_between": "the reactants' complex and the products' complex, by descents in DFT", "imaginary_mode_cm-1": "268i", "enthalpy_over_the_free_reactants_at_298_K_kJ_mol": {"ωB97M-V": -57.8, "PW6B95-D3(BJ)": -66.1, "PBE0-D3(BJ)": -84.4, "r²SCAN-D4": -93.1, "CCSD(T)": -62.5, "range": "35.3 kJ/mol, 49% of their mean size", "signs": "agree"}, "of_which_zero_point_kJ_mol": -3.0, "entropy_at_298_K_J_mol_K": -157.4, "parting": ["Rh–Cl 2.54 Å, order 0.52", "H–S 1.85 Å, order 0.29"], "forming": ["Rh–S 2.24 Å, order 1.00", "H–Cl 1.42 Å, order 0.65"], "charge_on_the_first_reactants_atoms_e": -0.14, "spin_on_them": 2.03, "structure_Å": "Rh 0.00 0.00 0.00; Cl 1.33 1.49 -0.98; Cl 1.53 -1.99 0.38; Cl -2.01 -0.32 0.92; C -1.56 -2.29 -1.65; H -2.54 -1.79 -1.58; H -1.55 -2.96 -2.53; H -1.37 -2.87 -0.74; S -0.26 -1.08 -1.95; H 1.02 -1.97 -0.94"}]}], "rates": {"whole_spin": "singlet", "no_saddle": "The methods enter only by the reaction's free energy, so their agreement says nothing of the rate's error.", "°C": [100, 200, 300, 400], "log10_rate_constant_cm3_per_molecule_and_s": {"hard spheres": [-9.5, -9.4, -9.4, -9.3]}, "ωB97M-V_log10_chance_per_collision": [0.0, 0.0, 0.0, 0.0], "ωB97M-V_limited_at_300_°C_by": "the reactants' meeting, so this is only a ceiling, and the need to line up can make the real rate far lower"}, "doubts": ["Some of these results are doubtful; see the notes after them."], "notes_on_the_results": {"doubts": ["RhCl3 is lower as a triplet in PW6B95-D3(BJ) (3 kJ/mol) and PBE0-D3(BJ) (10 kJ/mol) and r²SCAN-D4 (23 kJ/mol), but every method's values are for the singlet.", "RhCl3 is lower as a quintet in r²SCAN-D4 (11 kJ/mol), but every method's values are for the singlet.", "CCSD(T) is unsure for Rh(CH3S)Cl2, whose T1 diagnostic is 0.092.", "The rate is the singlet path's, which the products in their lowest spins can reach only by a change of spin. That crossing wasn't calculated, and can make it far slower, unless they can first form in that spin at little cost."]}, "run_times": ["search over shapes, conformers and spins, with the learned potential OrbMol-v2, 4 runs (2 to 8 atoms): 10 to 50 s each on 4 vCPUs (AMD EPYC).", "ωB97X-D3(BJ) relaxations and vibrations, and single points in four functionals, in PySCF, 2 runs (4 to 8 atoms): 2,170 to 5,570 s each on 16 vCPUs (AMD EPYC).", "ωB97X-D3(BJ) relaxations and vibrations, and single points in four functionals, in PySCF, 2 runs (2 to 6 atoms): 8 to 39 s each on 4 vCPUs (AMD EPYC).", "search for a reaction's path, with the learned potential OrbMol-v2, 3 runs (10 atoms): 136 to 343 s each on 16 vCPUs (AMD EPYC, Intel Xeon).", "ωB97X-D3(BJ) single points along a path, in PySCF (10 atoms): 562 s on 8 vCPUs (AMD EPYC).", "ωB97X-D3(BJ) relaxation of a complex, its vibrations, and single points in four functionals, in PySCF (10 atoms): 833 s on 8 vCPUs (AMD EPYC).", "ωB97X-D3(BJ) saddle search and vibrations, and single points in four functionals, in PySCF (10 atoms): 4,117 s on 8 vCPUs (AMD EPYC).", "CCSD(T) in a triple-zeta basis, and MP2 in that and a quadruple-zeta one, in PySCF (10 atoms): 8,413 s on 32 vCPUs (AMD EPYC).", "CCSD(T) in a triple-zeta basis, and MP2 in that and a quadruple-zeta one, in PySCF (4 atoms): 411 s on 8 vCPUs (AMD EPYC).", "CCSD(T) in a triple-zeta basis, and MP2 in that and a quadruple-zeta one, in PySCF, 2 runs (2 to 6 atoms): 4 to 28 s each on 4 vCPUs (AMD EPYC).", "CCSD(T) in a triple-zeta basis, and MP2 in that and a quadruple-zeta one, in PySCF (8 atoms): 3,802 s on 16 vCPUs (AMD EPYC)."]}